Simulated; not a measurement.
{"formula": "LaRh3In2", "space_group": "P6/mmm", "property": "Bader charges", "method": {"name": "r²SCAN, with Bader's analysis of the density", "program": "our DFT code", "known_error": "In our tests on over 100 crystals, our DFT code's and VASP's mean charges of an element differed by 0.01 e in the median, and by about 0.3 e at most, in perchlorates, where our DFT code's match a calculation with all the electrons."}, "notes": ["A Bader charge is not an oxidation state: in a salt it's usually smaller, and in an alloy it also counts how the atoms share the space.", "Our own script averages the atoms' charges, and gives any maximum of the density on a bond between two like atoms of a non-metal or metalloid to those atoms.", "Electrons between the atoms, as in an electride, count as an atom's unless the density has a maximum there."], "caution": "The crystal's structure or ground state is in some doubt; see the notes after the results.", "structure": {"cell": {"a": 5.747, "c": 4.345}, "sites": [["La", "1a", 0, 0, 0], ["Rh", "3f", 0.5, 0, 0], ["In", "2d", "1/3", "2/3", 0.5]], "relaxed_in": "r²SCAN", "starting_structure": "a guess, made by putting other elements into another crystal's structure, and relaxing or resizing it with learned potentials"}, "values": {"mean_charges_e": {"La": 1.44, "Rh": -0.77, "In": 0.44}, "mean_basin_volumes_Å3": {"La": 23.5, "Rh": 20.0, "In": 20.4}}, "ground_state": {"method": "r²SCAN", "program": "our DFT code", "energy_above_hull_meV_per_atom": 0, "magnetic_order": "none"}, "notes_on_the_results": {"notes": ["The remaining notes are on the crystal's structure and ground state.", "Learned potentials relaxed some other structures of this formula and put them higher, and DFT didn't calculate them, so one may still be lower."]}, "run_times": {"this_property": ["Our DFT code, r²SCAN single point with Bader charges (6 atoms, 972 k-points): 20 s on 4 vCPUs (AMD EPYC)."]}}